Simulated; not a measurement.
{"material": "P-3m1 Sb₂Te(0001) on Fd-3m MgSc₂S₄(110)", "family": "metals on semiconductors and insulators", "design": {"substrate": "MgSc2S4", "film": "Sb2Te", "fit": 1}, "method": "One abrupt interface between two stoichiometric slabs in vacuum, at 0 K, with the film strained to the substrate. Indices are on the axes of each space group's standard setting. Each crystal was relaxed beforehand in r²SCAN+rVV10 in VASP. The learned potential PET-MAD ranked its faces and endings, and with D3 chose the arrangement, and but for magnetic metals and some other magnets set the film's thinning and inner displacements and each slab's far face, which DFT holds as they are. r²SCAN+rVV10 in our DFT code (PAW, 480 eV, dipole correction) relaxed up to 6 Å on each side of the interface, and the same atoms of each slab alone, for up to three pairs of endings. The values are those of the pair with the highest work of separation less the cost of its two cuts, which is the potential's less what the bare slabs gain in DFT. Band edges are those of the unstrained bulk crystals in HSE06, plus any spin–orbit shift from r²SCAN in VASP, lined up by the atoms' potentials in each slab's middle, and followed to the interface along any field there.", "check_against_measurements": {"summary": "The barriers were compared with published measurements on 249 pairs, whatever face was measured and with a pair's two barriers related by its measured gap, and were 0.45 eV off for electrons and 0.53 for holes (root mean square), with the largest misses on wide gaps. Their differences between two substrates under one metal beat predicting none, though for electrons only narrowly without the gaps of over 5 eV, but those between two metals on one substrate didn't: they were 0.44 eV off against 0.38, though 70% of those measured at 0.2 eV or more had the right sign. The works were compared with those of 62 pairs, mostly from liquid drops on ceramics or glass and then raised by 28% (the median by which the solid metals' calculated surface energies exceed their liquids' measured surface tensions), and were 0.76 J/m² too high on average, most of all on nitrides, SiC and diamond, and their differences were worse than predicting none (1.04 against 0.54 J/m²). The dipole is unchecked. Where two metals' barriers were calculated to differ by 0.65 eV or more, the measured difference was typically a third of that, so a ranking of metals is the calculation's, and may not hold in real contacts. The 25 electron barriers that were calculated at 0.6 eV or less, with 1.5 eV or more for holes, were 0.5 eV too low on average. About a fifth of the library was added after this comparison: most of its magnets, ordered alloys and semimetals, every crystal of over 24 atoms, and those with Pr, Nd or a noble gas. Eleven electron barriers with those metals, seven of them Cr's, were then 0.77 eV off, or 0.43 without Cr on BN, which was 2.2 eV too low. Three more were stopped unfinished.", "properties": {"electron barrier": {"bar": "missed, with an error in a change of substrate of 0.63 eV, against a bar of 0.40 and 1.31 for predicting no change", "least_change_taken_as_resolved": "0.65 eV"}, "hole barrier": {"bar": "missed, with an error in a change of substrate of 0.80 eV, against a bar of 0.40 and 1.71 for predicting no change", "least_change_taken_as_resolved": "0.8 eV"}}, "failed": {"a barrier's change between two metals on one substrate": "an error of 0.44 eV, against a bar of 0.40 and 0.38 for predicting no change", "work of separation": "an error in a change of 1.04 J/m², against a bar of 0.45 and 0.54 for predicting no change"}}, "known_limit": "Against measurements of liquid metals on crystals with a gap, this method's works of separation did worse than predicting no change. They are those of ideal, clean faces, and can be many times the measured ones, above all on diamond, SiC and nitrides. Our DFT code often warns that a k-mesh, which is shifted off Γ, lacks the crystal's symmetry. For 107 bulk crystals with that warning, the HSE06 gaps were within 0.1 eV of VASP's. Its effect on the slabs is untested.", "warnings": ["Nothing tests how far the two crystals would react in time, or whether this interface could be grown. Other faces, endings or oxygen contents can give very different values."], "caution": "Some of these results are doubtful; see the notes after them.", "substrate": {"formula": "MgSc2S4", "space_group": "Fd-3m", "lattice_lengths_A": [10.634, 10.634, 10.634], "face": "(110)", "cells_in_the_ending": 1, "outer_planes_before_relaxing": "ScS₂, Mg₂Sc₂S₄ at 2.0 Å (the cut goes through a plane of Sc₂S₄, and leaves it partly filled, with ScS₂)", "on_the_relaxed_bare_face": "each element's outermost atom lies at a depth of 0.0 Å for S, 0.5 Å for Sc and 1.8 Å for Mg", "hse06_gap_eV": 2.61, "r2scan_rvv10_gap_without_spin_orbit_coupling_eV": 1.96, "spin_orbit_coupling_included": false, "bare_ionisation_energy_eV": 6.82, "bare_electron_affinity_eV": 4.22}, "film": {"formula": "Sb2Te", "space_group": "P-3m1", "lattice_lengths_A": [4.316, 4.316, 17.768], "face": "(0001)", "cells_in_the_ending": 1, "outer_planes_before_relaxing": "Sb, Sb at 1.5 Å", "on_the_relaxed_bare_face": "each element's outermost atom lies at a depth of 0.0 Å for Sb and 8.0 Å for Te", "note": "The lattice lengths are the unstrained crystal's, and the bare levels the strained film's.", "bare_work_function_eV": 4.3}, "fit": "10 cells of Sb₂Te(0001) on 2 of MgSc₂S₄(110), with [1-100] along [1-10], in 159.9 Å² and 230 atoms; the film is strained by +0.6% and −1.4% in the plane and +0.9% along its normal", "values": {"electron_barrier_eV": 0.19, "hole_barrier_eV": 2.41, "work_of_separation_J_per_m2": 0.31, "shortest_distance_across_A": 2.96, "interface_dipole_eV": -0.11}, "standard_errors": {"work_of_separation_J_per_m2": 0.01, "electron_barrier_eV": 0.24, "hole_barrier_eV": 0.24, "interface_dipole_eV": 0.23, "shortest_distance_across_A": 0.07}, "definitions": {"electron_barrier_eV": "The substrate's conduction edge less the Fermi level.", "hole_barrier_eV": "The Fermi level less the substrate's valence edge.", "work_of_separation_J_per_m2": "The energy to part the interface into two relaxed slabs, with the film still strained.", "shortest_distance_across_A": "The shortest distance between an atom of the substrate and one of the film.", "interface_dipole_eV": "How far joining raises the film's levels against the substrate's, from where a common vacuum level puts them.", "standard_errors": "Rough allowances for tied endings, a field in a slab, charge in r²SCAN's bands or a semimetal's gap on the k-mesh. They aren't statistical, and leave out the method's own error."}, "search": ["the learned potential PET-MAD, with D3's dispersion, relaxed 32 placings of 2 pairs of endings, and has a work of separation of 0.41 J/m² for this one", "MgSc₂S₄ ends, before relaxing and in one cell of its face, in ScS₂, Mg₂Sc₂S₄ at 2.0 Å (the cut goes through a plane of Sc₂S₄, and leaves it partly filled, with ScS₂)", "Sb₂Te ends, before relaxing and in one cell of its face, in Sb, Sb at 1.5 Å"], "other_endings": ["in the same DFT with Sb₂Te ending in Te, Sb at 1.7 Å, which ranks 0.01 J/m² behind: electron barrier 0.47 eV, hole barrier 2.14 eV, dipole −0.33 eV and work of separation 0.29 J/m², with a bare work function of 4.35 eV for Sb₂Te and Te–Sc nearest across (its joined cell's furthest atom, of Mg, moved 0.49 Å)", "another pair of endings ties with the first, in this ranking or in the potential's alone, so its values could have come first"], "bonding": "shortest distance across 2.96 Å (Sb–S, the film's atom first); contacts within 1.17 times their covalent radii and 0.7 Å of both atoms' shortest: Sb–Sc 2.5 per nm² at 2.98–3.57 Å", "structure": {"cell_A": [[7.52, 0.0, 0.0], [0.0, 21.268, 0.0], [0.0, 0.0, 50.4]], "symbols": "S Sc S Mg Mg Sc Sc S S S S S S Sc Sc S S Mg Mg Sc Sc S S S S S S Sc Sc S S Mg Mg Sc Sc S S S S S S Sc Sc S S Mg Mg Sc Sc S S S S S S Sc Sc S S Mg Mg Sc Sc S S S S S Sc S S Sc S Mg Mg Sc Sc S S S S S S Sc Sc S S Mg Mg Sc Sc S S S S S S Sc Sc S S Mg Mg Sc Sc S S S S S S Sc Sc S S Mg Mg Sc Sc S S S S S S Sc Sc S S Mg Mg Sc Sc S S S S S Sc S Te Sb Te Sb Te Sb Sb Sb Sb Te Sb Te Sb Te Sb Sb Sb Sb Te Sb Te Sb Te Sb Sb Sb Sb Te Sb Te Sb Te Sb Sb Sb Sb Te Sb Te Sb Te Sb Sb Sb Sb Te Sb Te Sb Te Sb Sb Sb Sb Te Sb Te Sb Te Sb Sb Sb Sb Te Sb Te Sb Te Sb Sb Sb Sb Te Sb Te Sb Te Sb Sb Sb Sb Te Sb Te Sb Te Sb Sb Sb Sb", "substrate_atoms": 140, "positions_from_the_learned_potential_A": [[3.78, 6.37, 7.06], [3.76, 4.11, 7.58], [3.76, 1.55, 7.4], [3.76, 7.93, 8.89], [7.52, 5.18, 9.46], [2.06, 1.17, 9.24], [5.46, 1.18, 9.24], [5.6, 3.83, 9.2], [5.71, 9.4, 9.14], [1.92, 3.83, 9.19], [1.8, 9.39, 9.14], [3.76, 1.48, 11.01], [0.0, 1.29, 10.79], [0.0, 9.35, 10.9], [3.76, 4.07, 11.09], [3.76, 6.58, 11.11], [7.52, 6.78, 11.15], [0.0, 2.66, 12.9], [3.76, 0.0, 12.9], [5.64, 6.65, 12.9], [1.88, 6.65, 12.9], [1.77, 9.23, 12.9], [1.99, 4.07, 12.9], [5.75, 9.23, 12.9], [5.53, 4.07, 12.9], [0.0, 6.72, 14.67], [3.76, 6.57, 14.67], [3.76, 3.99, 14.78], [0.0, 9.3, 14.78], [0.0, 1.25, 14.89], [3.76, 1.41, 14.89], [3.76, 7.98, 16.66], [0.0, 5.32, 16.66], [1.88, 1.33, 16.66], [5.64, 1.33, 16.66], [5.53, 3.91, 16.66], [5.75, 9.38, 16.66], [1.99, 3.91, 16.66], [1.77, 9.38, 16.66], [3.76, 1.41, 18.43], [0.0, 1.25, 18.43], [0.0, 9.3, 18.54], [3.76, 3.99, 18.54], [3.76, 6.57, 18.65], [0.0, 6.72, 18.65], [7.5, 2.57, 20.34], [3.77, 21.17, 20.33], [5.65, 6.73, 20.42], [1.87, 6.76, 20.42], [1.7, 9.28, 20.47], [1.88, 4.12, 20.56], [5.79, 9.26, 20.46], [5.58, 4.1, 20.45], [7.51, 6.78, 22.21], [3.76, 6.61, 22.19], [3.8, 4.07, 22.28], [7.49, 9.34, 22.5], [0.12, 1.38, 22.5], [3.76, 1.46, 22.23], [3.81, 8.09, 24.21], [0.2, 4.47, 22.81], [2.14, 1.25, 24.11], [5.54, 1.23, 23.92], [5.7, 3.84, 24.04], [5.76, 9.53, 24.33], [2.05, 3.86, 24.24], [1.8, 9.48, 24.2], [3.97, 1.44, 25.85], [3.98, 4.0, 25.79], [4.11, 6.43, 26.03], [3.78, 17.0, 7.06], [3.76, 14.74, 7.58], [3.76, 12.19, 7.4], [3.76, 18.56, 8.89], [7.52, 15.81, 9.46], [2.06, 11.8, 9.24], [5.46, 11.81, 9.24], [5.6, 14.46, 9.2], [5.71, 20.04, 9.14], [1.92, 14.46, 9.19], [1.8, 20.03, 9.14], [3.76, 12.11, 11.01], [0.0, 11.92, 10.79], [0.0, 19.98, 10.9], [3.76, 14.7, 11.09], [3.76, 17.22, 11.11], [7.52, 17.41, 11.15], [0.0, 13.29, 12.9], [3.76, 10.63, 12.9], [5.64, 17.28, 12.9], [1.88, 17.28, 12.9], [1.77, 19.86, 12.9], [1.99, 14.7, 12.9], [5.75, 19.86, 12.9], [5.53, 14.7, 12.9], [0.0, 17.36, 14.67], [3.76, 17.2, 14.67], [3.76, 14.62, 14.78], [0.0, 19.94, 14.78], [0.0, 11.89, 14.89], [3.76, 12.04, 14.89], [3.76, 18.61, 16.66], [0.0, 15.95, 16.66], [1.88, 11.96, 16.66], [5.64, 11.96, 16.66], [5.53, 14.54, 16.66], [5.75, 20.02, 16.66], [1.99, 14.54, 16.66], [1.77, 20.02, 16.66], [3.76, 12.04, 18.43], [0.0, 11.89, 18.43], [0.0, 19.94, 18.54], [3.76, 14.62, 18.54], [3.76, 17.2, 18.65], [0.0, 17.36, 18.65], [0.02, 13.2, 20.34], [3.75, 10.55, 20.34], [5.65, 17.38, 20.42], [1.87, 17.36, 20.4], [1.74, 19.89, 20.45], [1.94, 14.74, 20.45], [5.82, 19.91, 20.45], [5.63, 14.75, 20.55], [0.01, 17.41, 22.19], [3.76, 17.26, 22.17], [3.72, 14.73, 22.28], [0.05, 19.96, 22.46], [7.42, 12.05, 22.53], [3.73, 12.12, 22.23], [3.72, 18.78, 24.14], [7.34, 15.11, 22.81], [1.99, 11.92, 23.97], [5.36, 11.93, 24.1], [5.47, 14.56, 24.23], [5.76, 20.09, 24.18], [1.84, 14.56, 24.07], [1.73, 20.13, 24.34], [3.58, 12.21, 25.83], [3.56, 14.79, 25.81], [3.6, 17.28, 26.06], [4.37, 18.15, 43.34], [3.1, 20.28, 41.66], [1.82, 18.15, 39.69], [4.3, 18.15, 37.76], [3.04, 20.28, 36.06], [1.81, 18.15, 33.46], [4.36, 18.15, 31.88], [2.96, 20.23, 29.42], [1.8, 18.02, 27.88], [4.37, 1.13, 43.34], [3.1, 3.27, 41.66], [1.82, 1.13, 39.69], [4.3, 1.13, 37.76], [3.04, 3.26, 36.06], [1.81, 1.13, 33.46], [4.28, 1.13, 31.92], [2.92, 3.26, 29.57], [1.62, 1.13, 27.99], [0.61, 20.27, 43.34], [6.86, 1.14, 41.66], [5.58, 20.28, 39.69], [0.54, 20.28, 37.76], [6.8, 1.13, 36.06], [5.57, 20.27, 33.46], [0.52, 20.27, 31.93], [6.71, 1.04, 29.58], [5.47, 20.24, 27.93], [4.37, 5.39, 43.34], [3.1, 7.52, 41.66], [1.82, 5.39, 39.69], [4.3, 5.39, 37.76], [3.04, 7.51, 36.06], [1.81, 5.39, 33.46], [4.29, 5.39, 31.93], [3.04, 7.54, 29.64], [1.7, 5.47, 28.07], [0.61, 3.26, 43.34], [6.86, 5.39, 41.66], [5.58, 3.26, 39.69], [0.54, 3.26, 37.76], [6.8, 5.39, 36.06], [5.57, 3.26, 33.46], [0.53, 3.27, 31.94], [6.75, 5.47, 29.67], [5.54, 3.33, 28.24], [4.37, 9.64, 43.34], [3.1, 11.77, 41.66], [1.82, 9.64, 39.69], [4.3, 9.64, 37.76], [3.04, 11.77, 36.06], [1.81, 9.64, 33.46], [4.3, 9.64, 31.95], [3.15, 11.75, 29.66], [1.82, 9.69, 28.1], [0.61, 7.51, 43.34], [6.86, 9.65, 41.66], [5.58, 7.51, 39.69], [0.54, 7.51, 37.76], [6.8, 9.64, 36.06], [5.57, 7.51, 33.46], [0.55, 7.52, 31.96], [6.97, 9.7, 29.73], [5.48, 7.55, 28.04], [4.37, 13.89, 43.34], [3.1, 16.03, 41.66], [1.82, 13.89, 39.69], [4.3, 13.9, 37.76], [3.04, 16.02, 36.06], [1.81, 13.89, 33.46], [4.31, 13.89, 31.96], [2.99, 16.06, 29.71], [1.8, 13.9, 28.25], [0.61, 11.77, 43.34], [6.86, 13.9, 41.66], [5.58, 11.77, 39.69], [0.54, 11.77, 37.76], [6.8, 13.89, 36.06], [5.57, 11.77, 33.46], [0.53, 11.7, 31.92], [6.84, 13.89, 29.8], [5.7, 11.77, 28.21], [0.61, 16.02, 43.34], [6.86, 18.15, 41.66], [5.58, 16.02, 39.69], [0.54, 16.02, 37.76], [6.8, 18.15, 36.06], [5.57, 16.02, 33.46], [0.55, 16.02, 31.96], [6.64, 18.16, 29.56], [5.49, 15.87, 28.2]], "relaxed_positions_A": [[3.78, 6.37, 7.06], [3.76, 4.11, 7.58], [3.76, 1.55, 7.4], [3.76, 7.93, 8.89], [7.52, 5.18, 9.46], [2.06, 1.17, 9.24], [5.46, 1.18, 9.24], [5.6, 3.83, 9.2], [5.71, 9.4, 9.14], [1.92, 3.83, 9.19], [1.8, 9.39, 9.14], [3.76, 1.48, 11.01], [0.0, 1.29, 10.79], [0.0, 9.35, 10.9], [3.76, 4.07, 11.09], [3.76, 6.58, 11.11], [7.52, 6.78, 11.15], [0.0, 2.66, 12.9], [3.76, 0.0, 12.9], [5.64, 6.65, 12.9], [1.88, 6.65, 12.9], [1.77, 9.23, 12.9], [1.99, 4.07, 12.9], [5.75, 9.23, 12.9], [5.53, 4.07, 12.9], [0.0, 6.72, 14.67], [3.76, 6.57, 14.67], [3.76, 3.99, 14.78], [0.0, 9.3, 14.78], [0.0, 1.25, 14.89], [3.76, 1.41, 14.89], [3.76, 7.98, 16.66], [0.0, 5.32, 16.66], [1.88, 1.33, 16.66], [5.64, 1.33, 16.66], [5.53, 3.91, 16.66], [5.75, 9.38, 16.66], [1.99, 3.91, 16.66], [1.77, 9.38, 16.66], [3.76, 1.41, 18.43], [0.0, 1.25, 18.43], [0.0, 9.3, 18.54], [3.76, 3.99, 18.54], [3.76, 6.57, 18.65], [0.0, 6.72, 18.65], [7.51, 2.57, 20.38], [3.78, 21.18, 20.36], [5.64, 6.71, 20.42], [1.88, 6.74, 20.43], [1.71, 9.28, 20.44], [1.91, 4.11, 20.53], [5.79, 9.25, 20.44], [5.57, 4.09, 20.43], [7.51, 6.79, 22.19], [3.76, 6.61, 22.17], [3.8, 4.06, 22.31], [7.49, 9.36, 22.5], [0.14, 1.36, 22.5], [3.76, 1.46, 22.24], [3.8, 8.04, 24.25], [0.21, 4.55, 22.98], [2.17, 1.23, 24.17], [5.55, 1.22, 23.94], [5.7, 3.82, 24.04], [5.75, 9.5, 24.28], [2.08, 3.82, 24.25], [1.81, 9.47, 24.15], [4.01, 1.41, 25.85], [4.02, 4.02, 25.86], [4.02, 6.38, 25.99], [3.78, 17.0, 7.06], [3.76, 14.74, 7.58], [3.76, 12.19, 7.4], [3.76, 18.56, 8.89], [7.52, 15.81, 9.46], [2.06, 11.8, 9.24], [5.46, 11.81, 9.24], [5.6, 14.46, 9.2], [5.71, 20.04, 9.14], [1.92, 14.46, 9.19], [1.8, 20.03, 9.14], [3.76, 12.11, 11.01], [0.0, 11.92, 10.79], [0.0, 19.98, 10.9], [3.76, 14.7, 11.09], [3.76, 17.22, 11.11], [7.52, 17.41, 11.15], [0.0, 13.29, 12.9], [3.76, 10.63, 12.9], [5.64, 17.28, 12.9], [1.88, 17.28, 12.9], [1.77, 19.86, 12.9], [1.99, 14.7, 12.9], [5.75, 19.86, 12.9], [5.53, 14.7, 12.9], [0.0, 17.36, 14.67], [3.76, 17.2, 14.67], [3.76, 14.62, 14.78], [0.0, 19.94, 14.78], [0.0, 11.89, 14.89], [3.76, 12.04, 14.89], [3.76, 18.61, 16.66], [0.0, 15.95, 16.66], [1.88, 11.96, 16.66], [5.64, 11.96, 16.66], [5.53, 14.54, 16.66], [5.75, 20.02, 16.66], [1.99, 14.54, 16.66], [1.77, 20.02, 16.66], [3.76, 12.04, 18.43], [0.0, 11.89, 18.43], [0.0, 19.94, 18.54], [3.76, 14.62, 18.54], [3.76, 17.2, 18.65], [0.0, 17.36, 18.65], [0.0, 13.21, 20.38], [3.76, 10.55, 20.37], [5.65, 17.37, 20.42], [1.88, 17.34, 20.41], [1.75, 19.88, 20.41], [1.95, 14.72, 20.44], [5.82, 19.91, 20.43], [5.6, 14.74, 20.5], [0.01, 17.42, 22.17], [3.76, 17.25, 22.16], [3.74, 14.72, 22.31], [0.08, 19.99, 22.47], [7.44, 12.03, 22.52], [3.75, 12.12, 22.24], [3.78, 18.72, 24.19], [7.41, 15.19, 22.99], [2.02, 11.91, 23.99], [5.37, 11.91, 24.12], [5.49, 14.51, 24.22], [5.79, 20.08, 24.13], [1.9, 14.53, 24.1], [1.78, 20.09, 24.27], [3.61, 12.18, 25.83], [3.64, 14.83, 25.91], [3.69, 17.21, 26.04], [4.33, 18.18, 43.47], [3.07, 20.32, 41.78], [1.79, 18.18, 39.81], [4.27, 18.18, 37.88], [3.01, 20.31, 36.18], [1.77, 18.18, 33.59], [4.28, 18.19, 32.05], [2.91, 20.3, 29.52], [1.66, 18.12, 28.04], [4.33, 1.17, 43.47], [3.07, 3.3, 41.78], [1.79, 1.17, 39.81], [4.27, 1.17, 37.88], [3.01, 3.3, 36.18], [1.77, 1.17, 33.59], [4.26, 1.17, 32.06], [2.87, 3.29, 29.6], [1.56, 1.17, 28.05], [0.57, 20.31, 43.47], [6.83, 1.17, 41.78], [5.55, 20.31, 39.81], [0.51, 20.31, 37.88], [6.77, 1.17, 36.18], [5.53, 20.31, 33.59], [0.5, 20.3, 32.05], [6.67, 1.05, 29.68], [5.44, 20.25, 28.03], [4.33, 5.42, 43.47], [3.07, 7.55, 41.78], [1.79, 5.42, 39.81], [4.27, 5.42, 37.88], [3.01, 7.55, 36.18], [1.77, 5.42, 33.59], [4.28, 5.42, 32.05], [3.06, 7.56, 29.68], [1.69, 5.51, 28.12], [0.57, 3.29, 43.47], [6.83, 5.43, 41.78], [5.55, 3.3, 39.81], [0.51, 3.3, 37.88], [6.77, 5.42, 36.18], [5.53, 3.29, 33.59], [0.51, 3.3, 32.06], [6.76, 5.52, 29.79], [5.53, 3.37, 28.34], [4.33, 9.67, 43.47], [3.07, 11.81, 41.78], [1.79, 9.68, 39.81], [4.27, 9.68, 37.88], [3.01, 11.8, 36.18], [1.77, 9.67, 33.59], [4.29, 9.67, 32.06], [3.1, 11.77, 29.74], [1.77, 9.69, 28.22], [0.57, 7.55, 43.47], [6.83, 9.68, 41.78], [5.55, 7.55, 39.81], [0.51, 7.55, 37.88], [6.77, 9.68, 36.18], [5.53, 7.55, 33.59], [0.53, 7.56, 32.08], [6.89, 9.65, 29.88], [5.58, 7.64, 28.17], [4.33, 13.93, 43.47], [3.07, 16.06, 41.78], [1.79, 13.93, 39.81], [4.27, 13.93, 37.88], [3.01, 16.06, 36.18], [1.77, 13.93, 33.59], [4.28, 13.93, 32.07], [2.95, 16.14, 29.77], [1.76, 13.94, 28.35], [0.57, 11.8, 43.47], [6.83, 13.94, 41.78], [5.55, 11.8, 39.81], [0.51, 11.8, 37.88], [6.77, 13.93, 36.18], [5.53, 11.8, 33.59], [0.53, 11.79, 32.06], [6.77, 13.92, 29.92], [5.7, 11.77, 28.34], [0.57, 16.06, 43.47], [6.83, 18.19, 41.78], [5.55, 16.06, 39.81], [0.51, 16.06, 37.88], [6.77, 18.18, 36.18], [5.53, 16.06, 33.59], [0.52, 16.06, 32.07], [6.7, 18.2, 29.67], [5.48, 15.91, 28.29]], "largest_force_eV_per_A": 0.064}, "notes_on_the_results": {"warnings": ["MgSc₂S₄'s bare levels, and so the dipole, are those of its partly filled plane, and may be far from a real surface's. So may the line-up, where the crystals hardly bond.", "The Fermi level has reached r²SCAN's own conduction band, whose carriers hold it back, so the barriers are less sure. The edges are read just behind the relaxed atoms.", "Sb₂Te has few states at its Fermi level, which its faces, strain or doping can therefore move, and it's calculated without spin–orbit coupling. On this k-mesh its slab shows a gap of 0.22 eV, within which that level is unsure, and the standard errors allow half of it.", "The joined cell has rearranged, moving an atom of Mg in MgSc₂S₄ by 1.4 Å, and another search could end elsewhere."]}, "run_times": ["structure search with the learned potential PET-MAD and D3 (230 atoms): 263 s on 16 vCPUs (Intel Xeon).", "r²SCAN+rVV10 potentials and edges of a bulk crystal in our DFT code (14 atoms): 10 s on 16 vCPUs (AMD EPYC).", "HSE06 band edges of a bulk crystal in our DFT code (14 atoms): 12 s on 16 vCPUs (AMD EPYC).", "r²SCAN+rVV10 relaxation of a slab in our DFT code, 5 runs (90 to 230 atoms): 83 to 1,452 s each on 16 vCPUs (Intel Xeon).", "r²SCAN+rVV10 single point of a slab in our DFT code, 2 runs (230 atoms): 457 to 749 s each on 60 vCPUs (AMD EPYC, Intel Xeon).", "r²SCAN+rVV10 single point of a slab in our DFT code, 3 runs (90 to 140 atoms): 421 to 607 s each on 16 vCPUs (Intel Xeon)."]}